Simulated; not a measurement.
{"reaction": "Si(CH3)3(N(CH3)2) + SiH3N(CH3)2 → Si(CH3)2(N(CH3)2)2 + SiH3CH3", "what": "Exchange of ligands in the gas: CH3 on Si changes places with N(CH3)2 on the Si of SiH3N(CH3)2.", "about": "One reaction of two uncharged molecules in the gas. The first is a precursor for atomic layer or chemical vapour deposition, a fragment of one or the product of its earlier exchanges, and the other a co-reactant, etchant, by-product or radical that it may meet. Such reactions run where doses overlap, and are only analogues of those on a surface. The reaction was listed by rule, so the same pair may react faster in another way, and its molecules may never have been made. Each is taken as a monomer, though some, such as BH3 and many of Al's, dimerise. Formulas show which atoms are joined, and no multiple bonds.", "method": {"program": "PySCF 2.15.1, in Gaussian basis sets with density fitting. Elements beyond Kr have scalar-relativistic core potentials, and lighter ones no relativity.", "search": "The learned potential OrbMol-v2 searched each molecule's shapes, conformers and spins. It sought the path from random guesses with the bonds half made, and by drawing the free molecules together, and followed each saddle down on both sides. Isomers of one complex are taken to interconvert freely.", "structures": "The lowest few forms of each molecule and the lowest path's saddles were relaxed in ωB97X-D3(BJ), in def2-TZVP with def2-SVP on C and H. So were that path's intermediates, and the reactants' complex and the deepest one where the potential binds them by over 34 kJ/mol, in one whole spin. That functional also gave the harmonic vibrations (by finite differences), the dipoles, the Mayer bond orders and the Hirshfeld charges, whose free atoms are spherical, spin-restricted Hartree–Fock ones.", "energies": "Single points on those structures in def2-TZVPD, with no counterpoise correction. ωB97M-V is the main method, and each molecule has the spin that is lowest in it. Open shells are unrestricted, and so is a singlet saddle, pair's complex or molecule with a partly filled d shell, where ωB97X-D3(BJ) finds that lower. Those states were tested for stability only in that functional, from which the others start. The d⁰ molecules of Cr, Ru and Os were tested too, unless a doubt says otherwise, but are taken as open shells only where all four functionals prefer that by 8 kJ/mol or more, since exact exchange favours it. Other singlet molecules are restricted and untested. r²SCAN has no exact exchange, and usually puts barriers too low. Spin–orbit coupling is left out, but for the levels of free O, OH and halogen atoms, which are from separate first-order PBE0 runs in our DFT code.", "thermal_terms": "Ideal gases at 1 bar, of rigid rotors with unscaled harmonic vibrations, each in one conformer. The entropy of modes under about 100 cm⁻¹ is damped by Grimme's formula. All the methods share these terms.", "rates": "Transition-state theory from the free reactants over each saddle, with Eckart's tunnelling. That is in series with their meeting, as hard spheres 5 Å across, and with the products' parting, by detailed balance with such a meeting (or for a single product, with its falling apart at kT/h). They're forward rates, in the limit of high pressure, with any complex in a steady state. An error of 10 kJ/mol changes one eightfold at 300 °C. The shared entropies' error can be tenfold too, and isn't in the spread."}, "known_errors": ["Against measurements on small molecules, ωB97M-V missed three of our five marks. Its reaction enthalpies are off by 7 kJ/mol on average (8%) in 27 cases with no transition metal, which passed, and by 20 (24%) in 14 with one, which missed. Its 16 rates of abstraction are off threefold on average, which passed. Its 12 other rates are off twentyfold, and their changes between like cases by 106%, which missed. The worst are its only two of transition metals: Ti(NMe2)4 with NH3 is ten million times too slow, for no known reason, and Fe(CO)4 with H2, which changes spin, 20,000 times too fast. Its 20 activation energies are off by 7 kJ/mol (42%), which missed. In that order CCSD(T), which lacks that Ti case, is off by 6%, 16%, elevenfold, eightfold and 21%. Four more cases have no calculated rate. Nearly all the rates are of silanes and germanes, and none is of Mo, W, Ru, Rh or Ir, nor of an exchange between centres, a silylation, an addition to an oxo or a transfer of O.", "In 47 random cases with a rate, most of them small, a separate search from other random starts gave one over ten times higher in 1 (2%), by 300,000 times, and over ten times lower in 2.", "DFT refines only the potential's lowest saddle for a stage, unless that fails. "], "molecules": {"Si(CH3)3(N(CH3)2)": {"spin": "singlet", "reacting_bonds": ["Si–C 1.87 Å, order 1.13"], "charges_e": ["Si +0.41"], "dipole_D": 0.31, "symmetry_number": 1}, "SiH3N(CH3)2": {"spin": "singlet", "reacting_bonds": ["Si–N 1.72 Å, order 1.11"], "charges_e": ["Si +0.34"], "dipole_D": 1.06, "symmetry_number": 1}, "Si(CH3)2(N(CH3)2)2": {"spin": "singlet", "reacting_bonds": ["Si–N 1.73 Å, order 1.09"], "charges_e": ["Si +0.43"], "dipole_D": 0.1, "symmetry_number": 2}, "SiH3CH3": {"spin": "singlet", "reacting_bonds": ["Si–C 1.87 Å, order 1.10"], "charges_e": ["Si +0.31"], "dipole_D": 0.83, "symmetry_number": 3}}, "reaction_enthalpy_at_298_K_kJ_mol": {"ωB97M-V": -19.7, "PW6B95-D3(BJ)": -20.1, "PBE0-D3(BJ)": -19.7, "r²SCAN-D4": -19.9, "range": "0.4 kJ/mol, 2% of their mean size", "signs": "agree"}, "of_which_zero_point_kJ_mol": -0.1, "reaction_entropy_at_298_K_J_mol_K": -24.4, "ωB97M-V_reaction_free_energy_at_1_bar_kJ_mol": {"100 °C": -10.2, "200 °C": -7.2, "300 °C": -4.2, "400 °C": -1.0}, "paths": [{"whole_spin": "singlet", "tries": 176, "path": "The lowest found. A lower one may exist.", "stages": [{"imaginary_mode_cm-1": "239i", "enthalpy_over_the_free_reactants_at_298_K_kJ_mol": {"ωB97M-V": 198.1, "PW6B95-D3(BJ)": 194.1, "PBE0-D3(BJ)": 200.7, "r²SCAN-D4": 205.2, "range": "11.1 kJ/mol, 6% of their mean size", "signs": "agree"}, "of_which_zero_point_kJ_mol": 16.2, "entropy_at_298_K_J_mol_K": -243.2, "parting": ["Si–C 2.28 Å, order 0.58", "Si–N 1.83 Å, order 0.76"], "forming": ["Si–N 1.94 Å, order 0.63", "Si–C 2.43 Å, order 0.37"], "charge_on_the_first_reactants_atoms_e": -0.18, "structure_Å": "C 0.00 0.00 0.00; H -0.07 -0.78 -0.78; H 0.21 -0.51 0.95; H 0.90 0.61 -0.25; N -1.21 0.79 0.07; C -1.41 1.48 -1.18; H -0.54 2.11 -1.46; H -2.29 2.13 -1.16; H -1.55 0.76 -2.02; Si -2.11 1.08 1.61; C -2.02 -0.71 2.24; H -1.61 -0.81 3.25; H -3.07 -1.05 2.29; H -1.49 -1.39 1.56; C -3.10 1.43 3.64; H -3.80 0.64 3.32; H -2.59 1.02 4.53; H -3.77 2.22 4.00; C -3.66 1.82 0.84; H -3.49 2.85 0.48; H -4.50 1.86 1.55; H -3.97 1.22 -0.03; C -0.12 3.15 1.23; H 0.49 2.48 0.62; H -0.85 3.66 0.59; H 0.52 3.91 1.70; N -0.84 2.39 2.28; C 0.15 1.71 3.16; H -0.37 1.13 3.92; H 0.78 1.03 2.56; H 0.80 2.46 3.64; Si -1.85 3.49 3.34; H -3.06 4.00 2.66; H -0.92 4.67 3.25; H -1.84 3.26 4.80"}]}], "rates": {"°C": [100, 200, 300, 400], "log10_rate_constant_cm3_per_molecule_and_s": {"ωB97M-V": [-46.8, -40.7, -36.7, -33.8], "PW6B95-D3(BJ)": [-46.2, -40.3, -36.3, -33.5], "PBE0-D3(BJ)": [-47.2, -41.0, -36.9, -34.1], "r²SCAN-D4": [-47.8, -41.5, -37.3, -34.4], "range": [1.6, 1.2, 1.0, 0.9]}, "ωB97M-V_log10_chance_per_collision": [-37.3, -31.3, -27.3, -24.5], "ωB97M-V_limited_at_300_°C_by": "a saddle", "ωB97M-V_tunnelling_factor_at_the_highest_saddle": [1.0, 1.0, 1.0, 1.0]}, "run_times": ["search over shapes, conformers and spins, with the learned potential OrbMol-v2, 3 runs (8 to 22 atoms): 14 to 74 s each on 4 vCPUs (AMD EPYC, Intel Xeon).", "ωB97X-D3(BJ) relaxations and vibrations, and single points in four functionals, in PySCF, 2 runs (22 to 27 atoms): 660 to 2,065 s each on 8 vCPUs (AMD EPYC).", "ωB97X-D3(BJ) relaxations and vibrations, and single points in four functionals, in PySCF, 2 runs (8 to 13 atoms): 72 to 245 s each on 4 vCPUs (AMD EPYC).", "search over shapes, conformers and spins, with the learned potential OrbMol-v2 (27 atoms): 131 s on 16 vCPUs (AMD EPYC).", "search for a reaction's path, with the learned potential OrbMol-v2, 2 runs (35 atoms): 1,249 to 1,815 s each on 16 vCPUs (AMD EPYC, Intel Xeon).", "ωB97X-D3(BJ) saddle search and vibrations, and single points in four functionals, in PySCF (35 atoms): 4,791 s on 16 vCPUs (Intel Xeon)."]}